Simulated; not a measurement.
{"formula": "CsGaO2", "space_group": "Cmce", "property": "effective masses", "method": {"name": "r²SCAN without spin–orbit coupling or phonons, as the bare bands' conductivity masses, averaged over each edge's carriers at 300 K", "program": "The DFT code and BoltzTraP2 26.3.1", "known_error": "We have no test on bands as narrow as its holes', whose masses depend strongly on the functional, and whose real carriers often hop as small polarons, while in our tests the electrons' masses of 12 semiconductors were 8% off HSE06's."}, "notes": ["A carrier's mass is the harmonic mean over directions.", "The distance to the next band is the least at one k-point, among the states within 0.1 eV of the edge.", "Coordinates of k are in the reciprocal axes of the conventional cell.", "The remaining notes are on the crystal's structure and ground state.", "The gap in r²SCAN is typically 20 to 30% too narrow, by our tests."], "structure": {"cell": {"a": 5.913, "b": 12.77, "c": 8.165}, "sites": [["Cs", "8f", 0, 0.1712, 0.0744], ["Ga", "8f", 0, 0.0483, 0.6434], ["O", "8e", 0.25, 0.4014, 0.25], ["O", "8f", 0, 0.0927, 0.4219]], "relaxed_in": "r²SCAN", "starting_structure": "a guess, made by putting other elements into another crystal's structure, and relaxing or resizing it with learned potentials"}, "values": {"electron_mass_mₑ": 0.38, "electron_masses_by_direction_mₑ": {"along a": 0.36, "along b": 0.39, "along c": 0.41}, "electron_density_of_states_mass_mₑ": 0.38, "effective_density_of_conduction_states_at_300_K_per_cm3": 5.8e+18, "conduction_bottom_at": "Γ", "distance_to_the_next_conduction_band_eV": 1.98, "hole_mass_mₑ": 4.8, "hole_masses_by_direction_mₑ": {"along c": 3.6, "along b": 5.5, "along a": 5.8}, "hole_density_of_states_mass_mₑ": 6.1, "effective_density_of_valence_states_at_300_K_per_cm3": 3.7e+20, "valence_top_at": "near k = (0.22, 1, 0)", "distance_to_the_next_valence_band_eV": 0.0}, "ground_state": {"method": "r²SCAN", "program": "dft", "energy_above_hull_meV_per_atom": 0, "magnetic_order": "none"}, "run_times": {"this_property": ["r²SCAN single point with band energies, 5 runs (16 atoms, 45 k-points): from 4 s (bands at 45 k-points) to 48 s (bands at 320 k-points) on 16 vCPUs, summing to 1.9 min.", "r²SCAN single point with band energies, 2 runs (16 atoms, 45 k-points): 8 s (bands at 1 k-point) and 26 s (bands at 35 k-points) on 4 vCPUs (Intel Xeon).", "BoltzTraP2, band interpolation and Boltzmann transport (16 atoms, 11 bands, 453 irreducible k-points): 21 s on 4 vCPUs (AMD EPYC).", "Together these used 34 vCPU-minutes."]}}